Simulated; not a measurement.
{"property": "migration barrier, by several methods", "host": "Ge", "host_structure": "diamond-cubic", "defect": "interstitial Br", "charge": 1, "unpaired_electrons": 0, "definition": "The highest point of the lowest path that was found on which the guest can travel without end in at least one direction, counted from the defect's lowest form (a form is a relaxed local minimum), at a fixed charge and spin. As for diffusion in equilibrium, the path needn't pass through that form, though a guest that starts there has to get out of it first. The guest may take a host atom's site while that atom stays beside it (within 3.3 Å for the lowest form, unless the path has a lower one, and about 4.7 Å on the way, or 0.3 Å more in the larger cell). It leaves out the energy to form the defect, and any trapping at others. That path is r²SCAN's, for travel in all three dimensions. A rough first look in r²SCAN tried the charges +1 and −1, and set aside −1, for which it had no lowest form that held its carriers. This one was taken as the only one left. It needn't be the stable one at a given Fermi level.", "in_every_method": "The structures are r²SCAN's, in fixed supercells on the host's r²SCAN lattice, and the other methods' values are at those. A method shares the doubts of those that it builds on. There is no zero-point, thermal or spin–orbit term, and the two functionals have no added dispersion term. The values are for supercells with no spin polarisation, and a state with opposite moments on two parts of the defect can be lower. A charged cell has a uniform background, and no correction, which would nearly cancel in a barrier.", "check_against_measurements": "The measured barriers were of guests and vacancies, mostly in silicon, all under 2.1 eV, and none of a halogen. RPA+ and CCSD(T) came no nearer than r²SCAN. The search can miss a lower form or path, which no later method would mend, and a measured barrier can include trapping or be along a harder direction.", "methods": [{"method": "r²SCAN", "program": "dft", "how": "Plane-wave PAW DFT, on the host's r²SCAN lattice, with the supercell fixed and all atoms free. Forms were relaxed from many starts and joined by climbing-image elastic bands, in r²SCAN at 420 eV, in 64 sites with 2×2×2 k-points. The search then went on from its low forms and hops in 216 sites with one mean-value k-point. In all it took 36 relaxations and 50 bands in r²SCAN. r²SCAN's barrier is from single points on the deciding structures, at 520 eV with 2×2×2 k-points. Those runs were made earlier, and aren't among the times below.", "known_error": "It missed 20 measured barriers in covalent semiconductors by 0.11 eV on average (at worst 0.75 too low).", "barrier_eV": 1.66}, {"method": "HSE06", "program": "dft", "how": "r²SCAN's value, plus the change from r²SCAN to HSE06 in self-consistent single points, in 64 sites at 520 eV with 2×2×2 k-points.", "known_error": "It missed 20 measured barriers in covalent semiconductors by 0.14 eV on average (at worst 0.76 too low).", "barrier_eV": 1.79}, {"method": "RPA+ on r²SCAN's orbitals", "program": "dft", "how": "r²SCAN's value, plus the change from r²SCAN to exact exchange with random-phase correlation and a local short-range correction, evaluated once on r²SCAN's orbitals. That is for the whole cell of 64 sites at 500 eV, without the cores' correlation, at the one k-point (½, ½, 0).", "known_error": "It missed 19 measured barriers in covalent semiconductors by 0.11 eV on average (at worst 0.78 too low). Another k-point moved its change by up to 0.24 eV in a test with a small gap, and by 0.03 or less in four others.", "doubts": ["Some of these results are doubtful; see the notes after them."], "barrier_eV": 1.64, "each_run_with_its_scf": ["37.6 minutes on 32 vCPUs, with 26 GiB", "42.6 minutes on 32 vCPUs, with 25 GiB"], "notes_on_the_results": {"doubts": ["r²SCAN's gap at that k-point is only 0.47 eV in one structure, and the RPA is unsure at small gaps."]}}, {"method": "RPA+ on HSE06's orbitals", "program": "dft", "how": "HSE06's value, plus the change from HSE06 to exact exchange with random-phase correlation and a local short-range correction, evaluated once on HSE06's orbitals. That is for the whole cell of 64 sites at 500 eV, without the cores' correlation, at the one k-point (½, ½, 0).", "known_error": "It missed 20 measured barriers in covalent semiconductors by 0.11 eV on average (at worst 0.77 too low). Other k-points moved its change by up to 0.05 eV in five hops in Si and Ge.", "doubts": ["Some of these results are doubtful; see the notes after them."], "barrier_eV": 1.69, "each_run_with_its_scf": ["42.1 minutes on 32 vCPUs, with 33 GiB", "43.9 minutes on 32 vCPUs, with 33 GiB"], "notes_on_the_results": {"doubts": ["The program warned of gap_may_close, as given below."]}}, {"method": "CCSD(T) embedded in RPA+", "program": "dft", "how": "The value in RPA+ on HSE06's orbitals, plus the change when coupled cluster with singles, doubles and perturbative triples replaces it for 88 electrons on and around 1 Br and 5 Ge, in the same cell and at the same k-point. It keeps about 8 to 11 virtual natural orbitals for each occupied one, with an MP2 correction for more. The rest of the crystal stays in RPA+.", "known_error": "It missed 20 measured barriers in covalent semiconductors by 0.11 eV on average (at worst 0.73 too low). A larger region or more virtual orbitals moved it by up to 0.03 eV in five simple closed-shell hops.", "doubts": ["Some of these results are doubtful; see the notes after them."], "barrier_eV": 1.7, "each_run_with_its_scf_and_rpa": ["141.6 minutes on 60 vCPUs, with 55 GiB", "193.5 minutes on 60 vCPUs, with 55 GiB"], "notes_on_the_results": {"doubts": ["The program warned of embedding_orbital_count_uncertain and gap_may_close, as given below."]}}], "warnings_in_those_runs": {"gap_may_close": "In an SCF for embedding: The band gap may be spurious or overestimated because this calculation uses exact exchange with too few k-points.", "correlation_precision": "With these settings, the correlated method runs partly below double precision.", "embedding_orbital_count_uncertain": "The ccsd_t region doesn't have a well-defined number of occupied orbitals, so its energy can jump between runs."}, "structures": {"about": "r²SCAN's places in the smaller cell, in Å, of the atoms near the change, at the minimum and then at the saddle, where like atoms are paired by nearness. The saddle needn't lie beside the minimum, so the arrows needn't show a single hop, and an atom's periodic image may be nearer to the guest than the place that is shown. A star marks CCSD(T)'s region.", "unit_cell_ang": [[5.675, 0.0, 0.0], [0.0, 5.675, 0.0], [0.0, 0.0, 5.675]], "supercell_ang": [[0.0, -11.35, 0.0], [-11.35, 0.0, 0.0], [0.0, 0.0, -11.35]], "atoms": ["Br* 0.00 0.00 0.00 → -0.20 -0.11 0.47", "Ge* 0.51 1.94 1.26 → -0.31 2.26 0.39", "Ge* -1.94 -0.51 -1.27 → -1.91 -0.57 -1.22", "Ge* -1.47 2.89 2.22 → -1.52 2.98 2.31", "Ge* 1.55 2.98 -0.68 → 1.61 2.99 -0.82", "Ge* 1.69 0.05 2.40 → 1.67 -0.02 2.37", "Ge -0.05 -1.70 -2.40 → -0.02 -1.64 -2.35", "Ge -2.98 -1.55 0.67 → -3.04 -1.63 0.68", "Ge 2.86 -1.43 0.74 → 2.88 -1.43 0.74", "Ge 1.42 -2.86 -0.74 → 1.42 -2.84 -0.71"]}, "run_times": ["r²SCAN single point, in the DFT code, 2 runs (65 atoms): 31 to 32 s each on 16 vCPUs (AMD EPYC).", "HSE06 single point, in the DFT code, 2 runs (65 atoms): 184 to 189 s each on 16 vCPUs (AMD EPYC).", "RPA+ single point on r²SCAN's orbitals, in the DFT code, 2 runs (65 atoms): 2,258 to 2,555 s each on 32 vCPUs (AMD EPYC).", "RPA+ single point on HSE06's orbitals, in the DFT code, 2 runs (65 atoms): 2,526 to 2,633 s each on 32 vCPUs (AMD EPYC).", "CCSD(T) within RPA+ single point on HSE06's orbitals, in the DFT code, 2 runs (65 atoms): 8,498 to 11,611 s each on 60 vCPUs (Intel Xeon)."]}